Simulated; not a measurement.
{"formula": "SnTaV3O12", "space_group": "R3c", "property": "band gap", "method": {"name": "HSE06, without phonons or spin–orbit coupling, but for the values that name the coupling", "program": "dft"}, "notes": ["The change that spin–orbit coupling makes to the gap is from HSE06 made self-consistent with it.", "Coordinates of k are in the reciprocal axes of the conventional cell."], "structure": {"cell": {"a": 9.192, "c": 23.598}, "sites": [["Sn", "6a", 0, 0, 0.0003], ["Ta", "6a", 0, 0, 0.2175], ["V", "18b", 0.0515, 0.3867, 0.2743], ["O", "18b", 0.032, 0.1904, 0.2616], ["O", "18b", 0.0389, 0.1976, 0.5501], ["O", "18b", 0.171, 0.473, 0.6177], ["O", "18b", 0.1777, 0.4791, 0.3315]], "relaxed_in": "r²SCAN", "starting_structure": "a guess, made by putting other elements into another crystal's structure, and relaxing or resizing it with learned potentials"}, "values": {"band_gap_eV": 4.03, "gap_type": "indirect", "valence_top_at": "Γ", "conduction_bottom_at": "zone-boundary point k = (0, 0.5, 1)", "least_direct_gap_eV": 4.09, "least_direct_gap_at": "zone-boundary point k = (0, 0.5, 1)", "band_gap_with_spin_orbit_eV": 4.03, "least_direct_gap_with_spin_orbit_eV": 4.09}, "ground_state": {"method": "r²SCAN", "program": "dft", "energy_above_hull_meV_per_atom": 0, "band_gap_eV": 3.0, "band_gap_with_spin_orbit_eV": 3.0, "magnetic_order": "none"}, "notes_on_the_results": {"on_the_method": {"known_error": "In our tests on 35 oxides of early transition metals to which it gave over 4 eV, HSE06's gap was always wider than the measured one, mostly an edge of absorption, by 1.0 eV on average."}}, "run_times": {"this_property": ["HSE06 single point (34 atoms, 2×2×2 k-mesh): 16 s on 16 vCPUs (AMD EPYC).", "HSE06+SOC single point (34 atoms, 2×2×2 k-mesh): 68 s on 32 vCPUs (AMD EPYC).", "Together these used 41 vCPU-minutes."]}}